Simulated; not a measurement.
{"formula": "Zn2NF", "space_group": "Pna2_1", "property": "effective masses", "method": {"name": "r²SCAN without spin–orbit coupling or phonons, as the bare bands' conductivity masses, averaged over each edge's carriers at 300 K", "program": "The DFT code and BoltzTraP2 26.3.1", "known_error": "We have no test on bands as narrow as its holes', whose masses depend strongly on the functional, and whose real carriers often hop as small polarons, while in our tests the electrons' masses of 12 semiconductors were 8% off HSE06's."}, "notes": ["A carrier's mass is the harmonic mean over directions.", "The distance to the next band is the least at one k-point, among the states within 0.1 eV of the edge.", "The remaining notes are on the crystal's structure and ground state.", "The gap in r²SCAN is typically 20 to 30% too narrow, by our tests."], "caution": "The crystal's structure or ground state is in some doubt; see the notes after the results.", "values": {"electron_mass_mₑ": 0.38, "electron_masses_by_direction_mₑ": {"along a": 0.38, "along b": 0.38, "along c": 0.39}, "electron_density_of_states_mass_mₑ": 0.37, "effective_density_of_conduction_states_at_300_K_per_cm3": 5.7e+18, "conduction_bottom_at": "Γ", "distance_to_the_next_conduction_band_eV": 2.21, "hole_mass_mₑ": 4.0, "hole_masses_by_direction_mₑ": {"along a": 2.0, "along b": 8.1, "along c": 8.2}, "hole_density_of_states_mass_mₑ": 6.8, "effective_density_of_valence_states_at_300_K_per_cm3": 4.5e+20, "valence_top_at": "Γ", "distance_to_the_next_valence_band_eV": 0.0}, "structure": {"cell": {"a": 5.866, "b": 7.356, "c": 6.004}, "sites": [["Zn", "4a", 0.0285, 0.0037, 0], ["Zn", "4a", 0.0877, 0.6522, 0.2461], ["N", "4a", 0.0846, 0.1242, 0.7369], ["F", "4a", 0.0782, 0.5373, 0.5702]], "relaxed_in": "r²SCAN", "starting_structure": "a guess, made by putting other elements into another crystal's structure, and relaxing or resizing it with learned potentials"}, "ground_state": {"method": "r²SCAN", "program": "dft", "energy_above_hull_meV_per_atom": 8, "magnetic_order": "none"}, "notes_on_the_results": {"notes": ["The remaining notes are on the crystal's structure and ground state.", "The crystal lies 8 meV per atom above another structure of this formula, one from our own calculations in space group Pbam."]}, "run_times": {"this_property": ["r²SCAN single point with band energies, 3 runs (16 atoms, 36 k-points): from 11 s (bands at 1 k-point) to 26 s (bands at 45 k-points) on 4 vCPUs (AMD EPYC), summing to 61 s.", "r²SCAN single point with band energies, 4 runs (16 atoms, 36 k-points): from 19 s (bands at 215 k-points) to 28 s (bands at 320 k-points) on 16 vCPUs (AMD EPYC), summing to 93 s.", "BoltzTraP2, band interpolation and Boltzmann transport (16 atoms, 5 bands, 524 irreducible k-points): 18 s on 4 vCPUs (AMD EPYC).", "Together these used 30 vCPU-minutes."]}}